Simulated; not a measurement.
{"title": "Ordered monolayers of R–PO(OH)₂ (R = 12,12,12-trifluorododecyl) on bare TiN(100)", "method": "Plane-wave PAW DFT in VASP 6.6.1, at 0 K with no vibrations. rev-vdW-DF2 relaxed the structures, and r²SCAN+rVV10, optB88-vdW and BEEF-vdW are single points on those. The three vdW-DFs use VASP's recommended PAW datasets at 500 eV, and r²SCAN+rVV10 harder ones at 600 eV. The single points have real-space projectors, a dipole correction and on a metal a finer mesh of k-points than the relaxations. Smearing is Gaussian, of 0.15 eV on a metal and otherwise 0.03, and energies are extrapolated to none. At each density, rigid molecules with extended chains were packed from random starts, the learned potential PET-MAD-S with D3 relaxed and varied the best of those, and DFT relaxed the lowest few. The free molecule is the lowest of up to four conformers, with its chain extended. A second search on the potential began from the lowest arrangements of the heads and their protons that it had found with ethyl tails.", "known_errors": "This kind of calculation missed our marks against measured monolayers, each of which was compared at its measured density, or else at the one with the lowest energy per molecule. For 33 layers the change of work function was off by 0.5 to 0.6 eV (69 to 87%, by the functional), mostly too negative, which is about as poor as guessing one value. Only 8 of those were measured from a clean face, and there rev-vdW-DF2 was off by 0.4 eV (56%). The tilts of 22 were off by 23° (109%), mostly too large. The thicknesses of 13 were off by 18%, and the densities of 18 by 19%, both mostly too small. The energies are unchecked. A second, harder search of 55 random layers found a packing over 0.1 eV lower for 3 of them, by up to 0.3 eV (16%). It moved their changes of work function, which depend strongly on the packing, by about 0.14 eV (12%) on average, and by up to 1.6 eV. Finer k-points moved 16 layers' energies by at most 0.02 eV (0.3% on average). The layer is a perfect crystal with at most three molecules in its cell, on a flat face. So small a cell can space the heads unevenly, which overstates a layer's crowding. A real layer has disordered chains, domains and pinholes, and may rebuild the face, as thiolates do on Cu, Ag and Au by binding adatoms. The search started from the stated form of the head, with acidic protons free to move, so another form may be lower. No barrier to forming the layer, or to its falling apart, was calculated. The energies leave out the entropy that a gas loses on binding, and any solvent, so they don't by themselves say which density forms. ", "face": {"name": "bare TiN(100)", "made": "The slab was cut from the bulk crystal, with 4 atomic layers. The lowest 2 are held at the bulk's places. It keeps the lattice constants of r²SCAN+rVV10, and was relaxed again in each layer's own cell."}, "molecule": {"formula": "C₁₂H₂₄F₃O₃P", "smiles": "OP(=O)(O)CCCCCCCCCCCC(F)(F)F", "R": "12,12,12-trifluorododecyl"}, "equation": "R–PO(OH)₂ → RPO₃H* + ½ H₂", "notation": "* marks what is on the face, and a negative energy is downhill from the clean face and the gas. A tilt is from the face's normal, and the thickness runs from the clean face's highest atom to each molecule's highest, both other than H, and is averaged over the cell's molecules. The change of work function is that of the vacuum level over the face, against that under the slab.", "layers": [{"molecules_per_nm²": 4.48, "area_per_molecule_Å²": 22.3, "molecules_in_the_cell": 2, "k_points": "6×6", "energy_of_the_equation_per_molecule_eV": {"rev-vdW-DF2": -3.99, "r²SCAN+rVV10": -4.4, "optB88-vdW": -4.66, "BEEF-vdW": -3.37}, "energy_per_area_in_rev-vdW-DF2_eV_per_nm²": -17.9, "change_of_work_function_eV": {"rev-vdW-DF2": 2.28, "r²SCAN+rVV10": 2.46, "optB88-vdW": 2.34, "BEEF-vdW": 2.44}, "work_function_of_the_clean_slab_eV": {"rev-vdW-DF2": 3.19, "r²SCAN+rVV10": 2.78, "optB88-vdW": 3.18, "BEEF-vdW": 3.14}, "tilt_of_each_tail_degrees": [39, 38], "thickness_Å": 16.3, "gauche_bonds_within_the_cell's_tails": 0, "each_molecule's_bonds_to_the_face_Å": ["O–Ti 2.03, O–Ti 2.11", "O–Ti 2.05, O–Ti 2.10"], "packings_relaxed_with_the_potential": 236, "DFT's_other_packings_above_it_eV_per_molecule": [0.12, 0.19]}, {"molecules_per_nm²": 3.74, "area_per_molecule_Å²": 26.8, "molecules_in_the_cell": 1, "k_points": "7×10", "energy_of_the_equation_per_molecule_eV": {"rev-vdW-DF2": -3.93, "r²SCAN+rVV10": -4.33, "optB88-vdW": -4.58, "BEEF-vdW": -3.3}, "energy_per_area_in_rev-vdW-DF2_eV_per_nm²": -14.7, "change_of_work_function_eV": {"rev-vdW-DF2": 1.21, "r²SCAN+rVV10": 1.36, "optB88-vdW": 1.27, "BEEF-vdW": 1.35}, "work_function_of_the_clean_slab_eV": {"rev-vdW-DF2": 3.2, "r²SCAN+rVV10": 2.8, "optB88-vdW": 3.2, "BEEF-vdW": 3.15}, "tilt_of_each_tail_degrees": [49], "thickness_Å": 14.3, "gauche_bonds_within_the_cell's_tails": 0, "each_molecule's_bonds_to_the_face_Å": ["O–Ti 2.06, O–Ti 2.08"], "packings_relaxed_with_the_potential": 240, "DFT's_other_packings_above_it_eV_per_molecule": [0.01, 0.05]}, {"molecules_per_nm²": 3.2, "area_per_molecule_Å²": 31.2, "molecules_in_the_cell": 2, "k_points": "5×6", "energy_of_the_equation_per_molecule_eV": {"rev-vdW-DF2": -3.94, "r²SCAN+rVV10": -4.31, "optB88-vdW": -4.56, "BEEF-vdW": -3.44}, "energy_per_area_in_rev-vdW-DF2_eV_per_nm²": -12.6, "change_of_work_function_eV": {"rev-vdW-DF2": 1.48, "r²SCAN+rVV10": 1.62, "optB88-vdW": 1.52, "BEEF-vdW": 1.6}, "work_function_of_the_clean_slab_eV": {"rev-vdW-DF2": 3.18, "r²SCAN+rVV10": 2.79, "optB88-vdW": 3.19, "BEEF-vdW": 3.14}, "tilt_of_each_tail_degrees": [57, 54], "thickness_Å": 13.2, "gauche_bonds_within_the_cell's_tails": 0, "each_molecule's_bonds_to_the_face_Å": ["O–Ti 2.03, O–Ti 2.14", "O–Ti 2.04, O–Ti 2.14"], "packings_relaxed_with_the_potential": 240, "DFT's_other_packings_above_it_eV_per_molecule": [0.07, 0.24, 0.29]}], "between_the_densities": {"molecules_per_nm²_with_the_lowest_energy_per_molecule": {"rev-vdW-DF2": 4.48, "r²SCAN+rVV10": 4.48, "optB88-vdW": 4.48, "BEEF-vdW": 3.2}, "one_density_is_within_0.05_eV_of_the_lowest_in_every_method": false, "energy_of_each_added_molecule_eV": {"from 3.20 to 3.74 per nm²": {"rev-vdW-DF2": -3.9, "r²SCAN+rVV10": -4.4, "optB88-vdW": -4.7, "BEEF-vdW": -2.5}, "from 3.74 to 4.48 per nm²": {"rev-vdW-DF2": -4.3, "r²SCAN+rVV10": -4.8, "optB88-vdW": -5.1, "BEEF-vdW": -3.7}}, "note": "An added molecule's energy is a small difference between two layers, which magnifies their errors several times."}, "structure_of_one_layer": {"molecules_per_nm²": 4.48, "cell_Å": [[5.799, 3.314, 0.0], [-3.314, 5.799, 0.0], [0.0, 0.0, 42.0]], "atoms_Å": ["Ti -0.41 2.07 1.00 held", "N 1.66 2.49 1.00 held", "Ti 1.66 2.49 3.11 held", "N 3.73 2.90 3.11 held", "Ti 3.70 2.91 5.24", "N -0.00 -0.00 5.24", "Ti 0.00 -0.00 7.22", "N 2.88 7.06 7.33", "Ti 1.24 4.56 1.00 held", "N 3.31 4.97 1.00 held", "Ti 3.31 4.97 3.11 held", "N -0.41 2.07 3.11 held", "Ti -0.41 2.10 5.22", "N 1.65 2.48 5.26", "Ti 1.65 2.48 7.39", "N -1.25 6.19 7.30", "Ti 2.90 7.04 1.00 held", "N -0.83 4.14 1.00 held", "Ti -0.83 4.14 3.11 held", "N 1.24 4.56 3.11 held", "Ti 1.24 4.56 5.24", "N 3.32 4.97 5.26", "Ti 3.32 4.98 7.37", "N 3.74 2.92 7.34", "Ti -1.24 6.21 1.00 held", "N 0.83 6.63 1.00 held", "Ti 0.83 6.63 3.11 held", "N 2.90 7.04 3.11 held", "Ti 2.90 7.02 5.23", "N -0.83 4.15 5.26", "Ti -0.82 4.14 7.40", "N -0.40 2.06 7.30", "Ti 3.73 2.90 1.00 held", "N 0.00 0.00 1.00 held", "Ti 0.00 0.00 3.11 held", "N -1.24 6.21 3.11 held", "Ti -1.22 6.21 5.22", "N 0.83 6.63 5.26", "Ti 0.82 6.63 7.38", "N 1.25 4.56 7.35", "O 4.91 7.32 9.42", "P 4.05 6.38 10.25", "O 3.51 5.15 9.46", "O 2.82 7.16 10.86", "C 4.99 5.77 11.66", "C 4.19 5.21 12.85", "C 5.05 4.22 13.65", "C 4.34 3.56 14.83", "C 5.26 2.59 15.57", "C 4.62 1.92 16.80", "C 5.57 0.98 17.53", "C 4.96 0.33 18.78", "C 5.92 -0.63 19.48", "C 5.36 -1.24 20.77", "C 6.38 -2.19 21.40", "C 5.98 -2.75 22.75", "F 6.94 -3.61 23.23", "F 5.82 -1.77 23.69", "F 4.81 -3.46 22.70", "H 1.97 7.02 10.30", "H 5.68 6.57 11.97", "H 5.62 4.98 11.21", "H 3.86 6.05 13.49", "H 3.28 4.70 12.50", "H 5.39 3.43 12.95", "H 5.96 4.73 14.02", "H 3.44 3.02 14.47", "H 3.97 4.33 15.53", "H 6.17 3.13 15.89", "H 5.60 1.80 14.87", "H 4.27 2.71 17.50", "H 3.71 1.37 16.49", "H 6.48 1.53 17.82", "H 5.90 0.18 16.83", "H 4.03 -0.21 18.50", "H 4.65 1.12 19.49", "H 6.86 -0.10 19.71", "H 6.19 -1.45 18.78", "H 5.12 -0.44 21.49", "H 4.42 -1.77 20.57", "H 7.34 -1.68 21.55", "H 6.56 -3.06 20.74", "O 3.97 0.97 9.47", "P 2.90 1.77 10.25", "O 1.69 2.20 9.41", "O 3.60 3.04 10.87", "C 2.38 0.85 11.69", "C 3.52 0.24 12.53", "C 2.96 -0.38 13.81", "C 3.96 -1.22 14.59", "C 3.34 -1.86 15.83", "C 4.29 -2.80 16.58", "C 3.65 -3.45 17.80", "C 4.57 -4.42 18.54", "C 3.91 -5.04 19.77", "C 4.84 -5.97 20.56", "C 4.15 -6.53 21.80", "C 5.05 -7.42 22.63", "F 4.41 -7.94 23.71", "F 5.50 -8.50 21.88", "F 6.16 -6.77 23.08", "H 3.55 3.87 10.27", "H 1.68 0.06 11.35", "H 1.80 1.56 12.31", "H 4.04 -0.52 11.92", "H 4.27 1.01 12.77", "H 2.57 0.43 14.46", "H 2.08 -1.00 13.56", "H 4.84 -0.61 14.87", "H 4.36 -2.02 13.93", "H 2.44 -2.42 15.54", "H 3.00 -1.06 16.52", "H 4.64 -3.59 15.89", "H 5.20 -2.25 16.89", "H 2.73 -3.99 17.49", "H 3.31 -2.66 18.50", "H 5.49 -3.88 18.85", "H 4.90 -5.21 17.85", "H 3.01 -5.60 19.46", "H 3.56 -4.23 20.44", "H 5.17 -6.80 19.91", "H 5.75 -5.42 20.86", "H 3.27 -7.13 21.54", "H 3.82 -5.72 22.47"]}, "run_times": ["rev-vdW-DF2 relaxation of a molecule in VASP, with the learned potential PET-MAD-S choosing the steps, 4 runs (43 atoms): 434 to 1,027 s each on 32 vCPUs (AMD EPYC).", "single points of a molecule in VASP, in rev-vdW-DF2, optB88-vdW, BEEF-vdW (43 atoms): 532 s on 32 vCPUs (AMD EPYC).", "single points of a molecule in VASP, in r²SCAN+rVV10 (43 atoms): 418 s on 32 vCPUs (AMD EPYC).", "rev-vdW-DF2 relaxation of a molecule in VASP, with the learned potential PET-MAD-S choosing the steps (2 atoms): 160 s on 8 vCPUs (AMD EPYC).", "single points of a molecule in VASP, in rev-vdW-DF2, optB88-vdW, BEEF-vdW (2 atoms): 206 s on 8 vCPUs (AMD EPYC).", "single points of a molecule in VASP, in r²SCAN+rVV10 (2 atoms): 183 s on 8 vCPUs (AMD EPYC).", "search over packings with the learned potential PET-MAD-S and D3, 12 runs (64 to 140 atoms): 311 to 1,108 s each on 32 vCPUs (AMD EPYC, Intel Xeon).", "rev-vdW-DF2 relaxation in VASP, with the learned potential PET-MAD-S choosing the steps, 14 runs (56 to 140 atoms): 1,409 to 11,952 s each on 32 vCPUs (AMD EPYC, Intel Xeon).", "rev-vdW-DF2 relaxation in VASP, with the learned potential PET-MAD-S choosing the steps, 5 runs (24 to 40 atoms): 1,308 to 7,498 s each on 16 vCPUs (AMD EPYC, Intel Xeon).", "single points in VASP, in rev-vdW-DF2, optB88-vdW, BEEF-vdW, 5 runs (56 to 140 atoms): 1,852 to 8,211 s each on 32 vCPUs (AMD EPYC, Intel Xeon).", "single points in VASP, in rev-vdW-DF2, optB88-vdW, BEEF-vdW, 3 runs (24 to 40 atoms): 1,987 to 7,409 s each on 16 vCPUs (AMD EPYC).", "single points in VASP, in r²SCAN+rVV10, 6 runs (24 to 140 atoms): 3,061 to 20,734 s each on 32 vCPUs (AMD EPYC).", "single points in VASP, in rev-vdW-DF2, with spin, 3 runs (66 to 140 atoms): 752 to 3,379 s each on 32 vCPUs (AMD EPYC, Intel Xeon).", "search over packings with the learned potential PET-MAD-S and D3, 6 runs (36 to 66 atoms): 160 to 446 s each on 16 vCPUs (AMD EPYC, Intel Xeon)."]}